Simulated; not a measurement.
{"material": "F-43m YPtSb(110) on C2/c LuNbO₄(110)", "family": "junctions of semiconductors and insulators", "design": {"substrate": "LuNbO4", "film": "YPtSb", "fit": 1}, "method": "One abrupt interface between two stoichiometric slabs in vacuum, at 0 K, with the film strained to the substrate. Indices are on the axes of each space group's standard setting. Each crystal was relaxed beforehand in r²SCAN+rVV10 in VASP. The learned potential PET-MAD ranked its faces and endings, and with D3 chose the arrangement, and but for magnetic metals and some other magnets set the film's thinning and inner displacements and each slab's far face, which DFT holds as they are. r²SCAN+rVV10 in our DFT code (PAW, 480 eV, dipole correction) relaxed up to 6 Å on each side of the interface, and the same atoms of each slab alone, for up to three pairs of endings. The values are those of the pair with the highest work of separation less the cost of its two cuts, which is the potential's less what the bare slabs gain in DFT. Band edges are those of the unstrained bulk crystals in HSE06, plus any spin–orbit shift from r²SCAN in VASP, lined up by the atoms' potentials in each slab's middle, and followed to the interface along any field there.", "check_against_measurements": {"summary": "The valence offsets were compared with published measurements on 103 pairs, whatever face was measured, and the conduction offsets on 40, many of them derived from measured gaps. They were 0.91 and 0.93 eV off (root mean square). Half of the valence offsets were within 0.38 eV, but 19 missed by over 1 eV, and the worst by 3.9 eV. Sorted afterwards, those with a face that is said to be made neutral by a partly filled plane, or with a warning of a field, did no better than predicting no change, and those with a gap of over 6 eV were about 1.2 eV off. The work and the dipole are unchecked. About a fifth of the library was added after this comparison: most of its magnets, ordered alloys and semimetals, every crystal of over 24 atoms, and those with Pr, Nd or a noble gas.", "properties": {"valence offset": {"bar": "missed, with a mean error in a change of 0.92 eV, against a bar of 0.35 and 1.76 for predicting no change", "least_change_taken_as_resolved": "0.95 eV"}, "conduction offset": {"bar": "missed, with a mean error in a change of 0.70 eV, against a bar of 0.35 and 1.42 for predicting no change", "least_change_taken_as_resolved": "0.95 eV"}}}, "known_limit": "Where our DFT code holds a lanthanide's 4f shell in the core, it uses pslibrary's PAW files with an added f projector. That projector was set by agreement with VASP, so a repeat in VASP isn't wholly independent. Our DFT code often warns that a k-mesh, which is shifted off Γ, lacks the crystal's symmetry. For 107 bulk crystals with that warning, the HSE06 gaps were within 0.1 eV of VASP's. Its effect on the slabs is untested.", "warnings": ["The 4f electrons of Lu are held in the core, as for a trivalent atom, by pslibrary's PAW files with an added f projector that was set by agreement with VASP.", "Nothing tests how far the two crystals would react in time, or whether this interface could be grown. Other faces, endings or oxygen contents can give very different values."], "caution": "Some of these results are doubtful; see the notes after them.", "substrate": {"formula": "LuNbO4", "space_group": "C2/c", "lattice_lengths_A": [6.954, 10.71, 5.019], "face": "(110)", "cells_in_the_ending": 1, "outer_planes_before_relaxing": "LuO, O₂ at 0.6 Å, Nb at 1.3 Å, O at 1.6 Å", "on_the_relaxed_bare_face": "each element's outermost atom lies at a depth of 0.0 Å for O, 0.5 Å for Lu and 1.3 Å for Nb", "hse06_gap_eV": 5.2, "r2scan_rvv10_gap_without_spin_orbit_coupling_eV": 4.1, "spin_orbit_coupling_included": true, "bare_ionisation_energy_eV": 6.51, "bare_electron_affinity_eV": 1.31}, "film": {"formula": "YPtSb", "space_group": "F-43m", "lattice_lengths_A": [6.566, 6.566, 6.566], "face": "(110)", "cells_in_the_ending": 1, "outer_planes_before_relaxing": "YPtSb, YPtSb at 2.3 Å", "on_the_relaxed_bare_face": "each element's outermost atom lies at a depth of 0.0 Å for Sb, 0.1 Å for Y and 0.4 Å for Pt", "note": "The lattice lengths are the unstrained crystal's, and the bare levels the strained film's.", "hse06_gap_eV": 0.64, "r2scan_rvv10_gap_without_spin_orbit_coupling_eV": 0.53, "spin_orbit_coupling_included": true, "bare_ionisation_energy_eV": 3.62, "bare_electron_affinity_eV": 2.98}, "fit": "3 cells of YPtSb(110) on 3 of LuNbO₄(110), with [001] along [1-12], in 89.5 Å² and 234 atoms; the film is strained by +0.1% and −2.3% in the plane and +1.1% along its normal", "values": {"valence_offset_eV": 4.32, "conduction_offset_eV": -0.25, "work_of_separation_J_per_m2": 1.22, "shortest_distance_across_A": 2.22, "interface_dipole_eV": 1.43, "alignment": "straddling (type I), with the lower conduction edge in YPtSb and the higher valence edge in YPtSb"}, "standard_errors": {}, "definitions": {"valence_offset_eV": "The film's valence edge less the substrate's.", "conduction_offset_eV": "The film's conduction edge less the substrate's.", "work_of_separation_J_per_m2": "The energy to part the interface into two relaxed slabs, with the film still strained.", "shortest_distance_across_A": "The shortest distance between an atom of the substrate and one of the film.", "interface_dipole_eV": "How far joining raises the film's levels against the substrate's, from where a common vacuum level puts them."}, "search": ["the learned potential PET-MAD, with D3's dispersion, relaxed 32 placings, and has a work of separation of 1.32 J/m² for this one", "LuNbO₄ ends, before relaxing and in one cell of its face, in LuO, O₂ at 0.6 Å, Nb at 1.3 Å, O at 1.6 Å", "YPtSb ends, before relaxing and in one cell of its face, in YPtSb, YPtSb at 2.3 Å"], "other_endings": [], "bonding": "shortest distance across 2.22 Å (Pt–O, the film's atom first); contacts within 1.17 times their covalent radii and 0.7 Å of both atoms' shortest: Pt–O 1.1 per nm² at 2.22 Å, Y–O 5.6 per nm² at 2.32–2.42 Å, Pt–Lu 3.4 per nm² at 2.71–3.19 Å, Sb–Lu 3.4 per nm² at 3.18–3.38 Å", "structure": {"cell_A": [[2.682, 5.942, 0.0], [-12.374, 5.942, 0.0], [0.0, 0.0, 56.0]], "symbols": "O Lu O O Nb O O Nb O O Lu O O Lu O O Nb O O Nb O O Lu O O Lu O O Nb O O Nb O O Lu O O Lu O O Nb O O Nb O O Lu O O Lu O O Nb O O Nb O O Lu O O Lu O O Nb O O Nb O O Lu O O Lu O O Nb O O Nb O O Lu O O Lu O O Nb O O Nb O O Lu O O Lu O O Nb O O Nb O O Lu O O Lu O O Nb O O Nb O O Lu O O Lu O O Nb O O Nb O O Lu O O Lu O O Nb O O Nb O O Lu O Y Pt Sb Y Pt Sb Y Pt Sb Y Pt Sb Y Pt Sb Y Pt Sb Y Pt Sb Y Pt Sb Y Pt Sb Y Pt Sb Y Pt Sb Y Pt Sb Y Pt Sb Y Pt Sb Y Pt Sb Y Pt Sb Y Pt Sb Y Pt Sb Y Pt Sb Y Pt Sb Y Pt Sb Y Pt Sb Y Pt Sb Y Pt Sb Y Pt Sb Y Pt Sb Y Pt Sb Y Pt Sb Y Pt Sb Y Pt Sb", "substrate_atoms": 144, "positions_from_the_learned_potential_A": [[-3.5, 5.85, 7.44], [-7.23, 10.16, 7.97], [-6.37, 8.13, 8.06], [-3.79, 8.66, 8.38], [-7.58, 6.8, 8.71], [-11.25, 5.49, 9.06], [-8.86, 4.27, 9.73], [-4.97, 8.75, 9.86], [-3.69, 6.93, 10.3], [-6.16, 7.55, 10.75], [-10.26, 5.48, 11.15], [-6.51, 3.54, 11.13], [-6.47, 9.85, 12.34], [-7.72, 7.94, 12.32], [-11.79, 5.83, 12.76], [-4.26, 6.45, 13.05], [-7.92, 4.52, 13.56], [-4.02, 9.09, 13.86], [-6.62, 8.02, 14.28], [-5.41, 6.64, 14.58], [-9.06, 4.71, 15.09], [-8.89, 11.27, 15.38], [-7.92, 9.17, 15.79], [-4.2, 7.26, 15.84], [-6.79, 7.61, 16.94], [-8.09, 5.7, 16.99], [-7.12, 3.6, 17.4], [-6.94, 10.16, 17.7], [-5.58, 8.23, 18.2], [-4.37, 6.86, 18.5], [-11.98, 5.78, 18.92], [-8.09, 10.35, 19.22], [-6.73, 8.42, 19.73], [-4.22, 9.04, 20.06], [-3.25, 6.94, 20.43], [-9.6, 5.04, 20.53], [-7.2, 5.34, 21.64], [-5.76, 9.37, 21.64], [-4.78, 7.26, 22.12], [-7.27, 7.86, 22.45], [-6.0, 6.01, 22.87], [-7.19, 10.53, 23.21], [-4.73, 9.3, 23.71], [-3.37, 8.0, 23.99], [-7.13, 6.0, 24.46], [-4.64, 6.69, 24.85], [-8.7, 4.53, 25.0], [-7.21, 8.53, 25.27], [-8.52, 5.85, 7.44], [0.13, 4.22, 7.97], [0.98, 2.19, 8.06], [-8.81, 8.66, 8.38], [-0.23, 0.86, 8.71], [-1.22, 5.49, 9.06], [1.18, 4.27, 9.73], [-9.99, 8.75, 9.86], [-8.71, 6.93, 10.3], [-11.18, 7.55, 10.75], [-0.22, 5.48, 11.15], [-8.85, 9.49, 11.13], [0.88, 3.91, 12.34], [-0.37, 1.99, 12.32], [-1.75, 5.83, 12.76], [-9.28, 6.45, 13.05], [-10.25, 10.46, 13.56], [-9.04, 9.09, 13.86], [0.74, 2.07, 14.28], [-10.43, 6.64, 14.58], [0.97, 4.71, 15.09], [-1.54, 5.33, 15.38], [-0.56, 3.23, 15.79], [-9.22, 7.26, 15.84], [0.56, 1.67, 16.94], [1.95, 5.7, 16.99], [-9.45, 9.54, 17.4], [0.41, 4.22, 17.7], [-10.6, 8.23, 18.2], [-9.39, 6.86, 18.5], [-1.95, 5.78, 18.92], [-0.74, 4.41, 19.22], [0.63, 2.48, 19.73], [-9.23, 9.05, 20.07], [-8.28, 6.93, 20.43], [0.49, 5.02, 20.5], [-9.52, 11.34, 21.67], [-10.78, 9.44, 21.66], [-9.76, 7.34, 22.2], [0.08, 2.03, 22.39], [-11.01, 6.06, 22.9], [0.24, 4.62, 23.2], [-9.72, 9.48, 23.84], [-8.47, 8.1, 23.95], [-12.14, 6.36, 24.38], [-9.56, 6.86, 24.9], [1.35, 4.98, 25.08], [-0.16, 3.14, 25.48], [1.52, 5.85, 7.44], [-4.89, 4.22, 7.97], [-4.04, 2.19, 8.06], [-1.45, 2.72, 8.38], [-2.56, 6.8, 8.71], [-6.24, 5.49, 9.06], [-3.84, 4.27, 9.73], [-2.64, 2.81, 9.86], [-1.35, 0.99, 10.3], [-1.14, 7.55, 10.75], [-5.24, 5.48, 11.15], [-1.49, 3.54, 11.13], [-4.14, 3.91, 12.34], [-2.7, 7.94, 12.32], [-6.77, 5.83, 12.76], [0.76, 6.45, 13.05], [-2.9, 4.52, 13.56], [-1.69, 3.15, 13.86], [-4.28, 2.07, 14.28], [-0.39, 6.64, 14.58], [-4.05, 4.71, 15.09], [-6.56, 5.33, 15.38], [-5.58, 3.23, 15.79], [-1.86, 1.32, 15.84], [-1.77, 7.61, 16.94], [-3.07, 5.7, 16.99], [-2.1, 3.6, 17.4], [-4.61, 4.22, 17.7], [-3.25, 2.29, 18.2], [0.65, 6.86, 18.5], [-6.97, 5.78, 18.92], [-5.75, 4.41, 19.22], [-4.39, 2.48, 19.73], [-1.88, 3.1, 20.01], [-0.93, 1.01, 20.4], [-4.55, 5.04, 20.47], [-2.11, 5.37, 21.6], [-3.43, 3.46, 21.59], [-2.5, 1.4, 21.93], [-2.29, 7.94, 22.4], [-0.91, 6.08, 22.84], [-4.79, 4.62, 23.08], [-2.33, 3.52, 23.64], [-0.99, 2.27, 23.96], [-2.18, 6.22, 24.29], [0.46, 6.91, 24.49], [-3.64, 4.74, 24.86], [-4.96, 2.94, 25.18], [-6.6, 9.61, 48.46], [-9.37, 9.06, 48.26], [-7.99, 6.62, 48.56], [-10.01, 7.6, 46.1], [-8.65, 5.1, 46.13], [-8.69, 10.59, 46.1], [-6.6, 9.6, 43.76], [-9.36, 9.09, 43.76], [-7.97, 6.62, 43.76], [-10.0, 7.62, 41.42], [-8.64, 5.13, 41.42], [-8.69, 10.58, 41.42], [-6.6, 9.6, 39.07], [-9.36, 9.09, 39.07], [-7.97, 6.62, 39.07], [-10.0, 7.62, 36.72], [-8.64, 5.13, 36.72], [-8.69, 10.58, 36.72], [-6.6, 9.6, 34.38], [-9.36, 9.09, 34.38], [-7.97, 6.62, 34.38], [-10.0, 7.62, 32.03], [-8.64, 5.13, 32.03], [-8.69, 10.58, 32.03], [-6.66, 9.57, 29.78], [-9.43, 8.93, 29.56], [-7.93, 6.66, 29.7], [-10.22, 7.52, 27.03], [-8.76, 5.25, 27.65], [-8.73, 10.46, 27.4], [-2.47, 7.63, 48.46], [-5.25, 7.08, 48.26], [-3.86, 4.64, 48.56], [-5.88, 5.62, 46.1], [-4.52, 3.11, 46.13], [-4.56, 8.61, 46.1], [-2.47, 7.62, 43.76], [-5.23, 7.11, 43.76], [-3.85, 4.64, 43.76], [-5.88, 5.64, 41.42], [-4.51, 3.15, 41.42], [-4.57, 8.6, 41.42], [-2.47, 7.62, 39.07], [-5.23, 7.11, 39.07], [-3.85, 4.64, 39.07], [-5.88, 5.64, 36.72], [-4.51, 3.15, 36.72], [-4.57, 8.6, 36.72], [-2.47, 7.62, 34.38], [-5.23, 7.11, 34.38], [-3.85, 4.64, 34.38], [-5.88, 5.64, 32.03], [-4.51, 3.15, 32.03], [-4.57, 8.6, 32.03], [-2.45, 7.67, 29.64], [-5.24, 7.13, 29.48], [-3.88, 4.71, 29.49], [-6.25, 6.79, 26.45], [-4.34, 3.35, 27.26], [-4.41, 9.04, 27.56], [1.65, 5.65, 48.46], [-1.12, 5.1, 48.26], [0.26, 2.66, 48.56], [-1.76, 3.63, 46.1], [-0.4, 1.13, 46.13], [-0.44, 6.63, 46.1], [1.65, 5.64, 43.76], [-1.11, 5.13, 43.76], [0.28, 2.65, 43.76], [-1.75, 3.66, 41.42], [-0.39, 1.17, 41.42], [-0.44, 6.62, 41.42], [1.65, 5.64, 39.07], [-1.11, 5.13, 39.07], [0.28, 2.65, 39.07], [-1.75, 3.66, 36.72], [-0.39, 1.17, 36.72], [-0.44, 6.62, 36.72], [1.65, 5.64, 34.38], [-1.11, 5.13, 34.38], [0.28, 2.65, 34.38], [-1.75, 3.66, 32.03], [-0.39, 1.17, 32.03], [-0.44, 6.62, 32.03], [1.59, 5.48, 29.82], [-1.18, 5.1, 29.72], [0.27, 2.55, 29.71], [-1.5, 3.51, 27.35], [-0.52, 0.84, 27.62], [-0.54, 6.54, 27.4]], "relaxed_positions_A": [[-3.5, 5.85, 7.44], [-7.23, 10.16, 7.97], [-6.37, 8.13, 8.06], [-3.79, 8.66, 8.38], [-7.58, 6.8, 8.71], [-11.25, 5.49, 9.06], [-8.86, 4.27, 9.73], [-4.97, 8.75, 9.86], [-3.69, 6.93, 10.3], [-6.16, 7.55, 10.75], [-10.26, 5.48, 11.15], [-6.51, 3.54, 11.13], [-6.47, 9.85, 12.34], [-7.72, 7.94, 12.32], [-11.79, 5.83, 12.76], [-4.26, 6.45, 13.05], [-7.92, 4.52, 13.56], [-4.02, 9.09, 13.86], [-6.62, 8.02, 14.28], [-5.41, 6.64, 14.58], [-9.06, 4.71, 15.09], [-8.89, 11.27, 15.38], [-7.92, 9.17, 15.79], [-4.2, 7.26, 15.84], [-6.79, 7.61, 16.94], [-8.09, 5.7, 16.99], [-7.12, 3.6, 17.4], [-6.94, 10.16, 17.7], [-5.58, 8.23, 18.2], [-4.37, 6.86, 18.5], [-11.98, 5.78, 18.92], [-8.09, 10.35, 19.22], [-6.73, 8.42, 19.73], [-4.22, 9.03, 20.03], [-3.25, 6.93, 20.44], [-9.59, 5.04, 20.5], [-7.19, 5.34, 21.61], [-5.75, 9.36, 21.63], [-4.81, 7.27, 22.01], [-7.29, 7.87, 22.4], [-5.99, 6.01, 22.85], [-7.16, 10.51, 23.17], [-4.71, 9.32, 23.62], [-3.35, 8.02, 23.93], [-7.1, 5.99, 24.44], [-4.64, 6.69, 24.73], [-8.66, 4.51, 24.94], [-7.18, 8.53, 25.23], [-8.52, 5.85, 7.44], [0.13, 4.22, 7.97], [0.98, 2.19, 8.06], [-8.81, 8.66, 8.38], [-0.23, 0.86, 8.71], [-1.22, 5.49, 9.06], [1.18, 4.27, 9.73], [-9.99, 8.75, 9.86], [-8.71, 6.93, 10.3], [-11.18, 7.55, 10.75], [-0.22, 5.48, 11.15], [-8.85, 9.49, 11.13], [0.88, 3.91, 12.34], [-0.37, 1.99, 12.32], [-1.75, 5.83, 12.76], [-9.28, 6.45, 13.05], [-10.25, 10.46, 13.56], [-9.04, 9.09, 13.86], [0.74, 2.07, 14.28], [-10.43, 6.64, 14.58], [0.97, 4.71, 15.09], [-1.54, 5.33, 15.38], [-0.56, 3.23, 15.79], [-9.22, 7.26, 15.84], [0.56, 1.67, 16.94], [1.95, 5.7, 16.99], [-9.45, 9.54, 17.4], [0.41, 4.22, 17.7], [-10.6, 8.23, 18.2], [-9.39, 6.86, 18.5], [-1.95, 5.78, 18.92], [-0.74, 4.41, 19.22], [0.63, 2.48, 19.73], [-9.23, 9.04, 20.05], [-8.27, 6.92, 20.44], [0.5, 5.01, 20.48], [-9.51, 11.34, 21.63], [-10.77, 9.44, 21.65], [-9.79, 7.34, 22.11], [0.06, 2.04, 22.34], [-10.98, 6.04, 22.87], [0.25, 4.61, 23.16], [-9.72, 9.5, 23.75], [-8.46, 8.11, 23.93], [-12.12, 6.35, 24.33], [-9.55, 6.84, 24.81], [1.37, 4.97, 25.02], [-0.1, 3.11, 25.45], [1.52, 5.85, 7.44], [-4.89, 4.22, 7.97], [-4.04, 2.19, 8.06], [-1.45, 2.72, 8.38], [-2.56, 6.8, 8.71], [-6.24, 5.49, 9.06], [-3.84, 4.27, 9.73], [-2.64, 2.81, 9.86], [-1.35, 0.99, 10.3], [-1.14, 7.55, 10.75], [-5.24, 5.48, 11.15], [-1.49, 3.54, 11.13], [-4.14, 3.91, 12.34], [-2.7, 7.94, 12.32], [-6.77, 5.83, 12.76], [0.76, 6.45, 13.05], [-2.9, 4.52, 13.56], [-1.69, 3.15, 13.86], [-4.28, 2.07, 14.28], [-0.39, 6.64, 14.58], [-4.05, 4.71, 15.09], [-6.56, 5.33, 15.38], [-5.58, 3.23, 15.79], [-1.86, 1.32, 15.84], [-1.77, 7.61, 16.94], [-3.07, 5.7, 16.99], [-2.1, 3.6, 17.4], [-4.61, 4.22, 17.7], [-3.25, 2.29, 18.2], [0.65, 6.86, 18.5], [-6.97, 5.78, 18.92], [-5.75, 4.41, 19.22], [-4.39, 2.48, 19.73], [-1.88, 3.09, 19.99], [-0.92, 1.0, 20.41], [-4.52, 5.03, 20.43], [-2.11, 5.35, 21.55], [-3.41, 3.46, 21.58], [-2.53, 1.39, 21.84], [-2.3, 7.97, 22.32], [-0.89, 6.06, 22.78], [-4.75, 4.64, 23.0], [-2.32, 3.51, 23.6], [-0.96, 2.26, 23.95], [-2.17, 6.24, 24.2], [0.48, 6.88, 24.41], [-3.62, 4.76, 24.79], [-4.94, 2.98, 25.08], [-6.65, 9.63, 48.36], [-9.43, 9.08, 48.16], [-8.04, 6.64, 48.46], [-10.06, 7.62, 46.0], [-8.7, 5.11, 46.03], [-8.74, 10.61, 46.0], [-6.65, 9.62, 43.67], [-9.41, 9.11, 43.67], [-8.02, 6.63, 43.67], [-10.05, 7.64, 41.32], [-8.69, 5.15, 41.32], [-8.75, 10.6, 41.32], [-6.65, 9.62, 38.98], [-9.41, 9.11, 38.98], [-8.02, 6.63, 38.98], [-10.05, 7.64, 36.63], [-8.69, 5.15, 36.63], [-8.75, 10.6, 36.63], [-6.65, 9.62, 34.28], [-9.41, 9.11, 34.28], [-8.02, 6.63, 34.28], [-10.05, 7.64, 31.94], [-8.69, 5.15, 31.94], [-8.75, 10.6, 31.94], [-6.7, 9.63, 29.65], [-9.47, 8.99, 29.52], [-7.96, 6.72, 29.57], [-10.26, 7.58, 27.0], [-8.82, 5.28, 27.53], [-8.79, 10.48, 27.25], [-2.52, 7.65, 48.36], [-5.3, 7.1, 48.16], [-3.92, 4.66, 48.46], [-5.93, 5.63, 46.0], [-4.57, 3.13, 46.03], [-4.62, 8.63, 46.0], [-2.53, 7.64, 43.67], [-5.29, 7.13, 43.67], [-3.9, 4.65, 43.67], [-5.93, 5.66, 41.32], [-4.56, 3.17, 41.32], [-4.62, 8.62, 41.32], [-2.53, 7.64, 38.98], [-5.29, 7.13, 38.98], [-3.9, 4.65, 38.98], [-5.93, 5.66, 36.63], [-4.56, 3.17, 36.63], [-4.62, 8.62, 36.63], [-2.53, 7.64, 34.28], [-5.29, 7.13, 34.28], [-3.9, 4.65, 34.28], [-5.93, 5.66, 31.94], [-4.56, 3.17, 31.94], [-4.62, 8.62, 31.94], [-2.47, 7.7, 29.53], [-5.28, 7.17, 29.57], [-3.92, 4.79, 29.41], [-6.18, 6.75, 26.46], [-4.4, 3.49, 27.17], [-4.45, 9.03, 27.49], [1.6, 5.67, 48.36], [-1.18, 5.12, 48.16], [0.21, 2.68, 48.46], [-1.81, 3.65, 46.0], [-0.45, 1.15, 46.03], [-0.49, 6.65, 46.0], [1.6, 5.66, 43.67], [-1.16, 5.15, 43.67], [0.22, 2.67, 43.67], [-1.8, 3.68, 41.32], [-0.44, 1.19, 41.32], [-0.5, 6.63, 41.32], [1.6, 5.66, 38.98], [-1.16, 5.15, 38.98], [0.22, 2.67, 38.98], [-1.8, 3.68, 36.63], [-0.44, 1.19, 36.63], [-0.5, 6.63, 36.63], [1.6, 5.66, 34.28], [-1.16, 5.15, 34.28], [0.22, 2.67, 34.28], [-1.8, 3.68, 31.94], [-0.44, 1.19, 31.94], [-0.5, 6.63, 31.94], [1.55, 5.54, 29.7], [-1.21, 5.12, 29.65], [0.23, 2.59, 29.63], [-1.54, 3.58, 27.3], [-0.54, 0.88, 27.51], [-0.57, 6.56, 27.28]], "largest_force_eV_per_A": 0.016}, "notes_on_the_results": {"warnings": ["The joined cell has rearranged, moving an atom of Y in YPtSb by 1.4 Å, and another search could end elsewhere."]}, "run_times": ["structure search with the learned potential PET-MAD and D3 (234 atoms): 313 s on 16 vCPUs (Intel Xeon).", "r²SCAN+rVV10 potentials and edges of a bulk crystal in our DFT code (12 atoms): 8 s on 16 vCPUs (AMD EPYC).", "HSE06 band edges of a bulk crystal in our DFT code (12 atoms): 42 s on 16 vCPUs (AMD EPYC).", "r²SCAN+rVV10 potentials and edges of a bulk crystal in our DFT code (3 atoms): 6 s on 16 vCPUs (AMD EPYC).", "HSE06 band edges of a bulk crystal in our DFT code (3 atoms): 9 s on 16 vCPUs (AMD EPYC).", "r²SCAN+rVV10 relaxation of a slab in our DFT code, 2 runs (234 atoms): 6,577 to 7,006 s each on 60 vCPUs (Intel Xeon).", "r²SCAN+rVV10 single point of a slab in our DFT code (234 atoms): 1,592 s on 60 vCPUs (Intel Xeon).", "r²SCAN+rVV10 relaxation of a slab in our DFT code (144 atoms): 1,532 s on 16 vCPUs (Intel Xeon).", "r²SCAN+rVV10 single point of a slab in our DFT code (144 atoms): 405 s on 16 vCPUs (AMD EPYC).", "r²SCAN+rVV10 relaxation of a slab in our DFT code (90 atoms): 290 s on 16 vCPUs (Intel Xeon).", "r²SCAN+rVV10 single point of a slab in our DFT code (90 atoms): 98 s on 16 vCPUs (Intel Xeon)."]}